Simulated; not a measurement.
{"formula": "Au3ZrTe4", "space_group": "P-43m", "property": "plasma frequency and Fermi velocity", "method": {"name": "r²SCAN+rVV10", "program": "The DFT code and BoltzTraP2 26.3.1", "known_error": "In our tests on 28 metals, its plasma frequencies missed the measured ones by 13% in the median and were mostly too high, most of all in the magnets Fe and FeSn, at 1.7 and 2.6 times the measured."}, "notes": ["BoltzTraP2 interpolated the bands from 44 irreducible k-points. The sums over the Fermi surface are at 300 K, without spin–orbit coupling. The plasma frequency is Drude's, unscreened. All electrons are taken to have one mean free path λ, which isn't calculated. Correlations that make electrons heavier are left out."], "values": {"plasma_frequency_eV": 2.66, "rms_fermi_velocity_1e5_m_per_s": 3.99, "resistivity_times_mean_free_path_1e-16_ohm_m2": 28.8}, "structure": {"cell": {"a": 6.167}, "sites": [["Au", "3c", 0, 0.5, 0.5], ["Zr", "1b", 0.5, 0.5, 0.5], ["Te", "4e", 0.2334, 0.2334, 0.2334]], "relaxed_in": "r²SCAN+rVV10", "starting_structure": "a guess, made by putting other elements into a known structure and scaling its cell"}, "ground_state": {"method": "r²SCAN+rVV10", "program": "dft", "energy_above_hull_meV_per_atom": 52, "magnetic_order": "none"}, "notes_on_the_results": {"notes": ["On their own k-mesh, these sums have 0.50 states per eV and atom at the Fermi level."]}, "run_times": {"this_property": ["r²SCAN+rVV10 single point with band energies, 2 runs (8 atoms, 256 k-points): 13 s (bands at 28 k-points) and 19 s (bands at 44 k-points) on 4 vCPUs (AMD EPYC).", "r²SCAN+rVV10 single point with band energies (8 atoms, 256 k-points, bands at 320 k-points): 28 s on 16 vCPUs (AMD EPYC).", "BoltzTraP2, band interpolation and Boltzmann transport, 2 runs (8 atoms, 3 bands): 3 s (28 irreducible k-points) and 3 s (44 irreducible k-points) on 4 vCPUs (AMD EPYC).", "Together these used 10 vCPU-minutes."]}}